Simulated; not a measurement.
{"material": "P-3m1 HfTe₂(0001) on F-43m SiC(110)", "family": "metals on semiconductors and insulators", "design": {"substrate": "SiC", "film": "HfTe2", "fit": 1}, "method": "One abrupt interface between two stoichiometric slabs in vacuum, at 0 K, with the film strained to the substrate. Indices are on the axes of each space group's standard setting. Each crystal was relaxed beforehand in r²SCAN+rVV10 in VASP. The learned potential PET-MAD ranked its faces and endings, and with D3 chose the arrangement, and but for magnetic metals and some other magnets set the film's thinning and inner displacements and each slab's far face, which DFT holds as they are. r²SCAN+rVV10 in our DFT code (PAW, 480 eV, dipole correction) relaxed up to 6 Å on each side of the interface, and the same atoms of each slab alone, for up to three pairs of endings. The values are those of the pair with the highest work of separation less the cost of its two cuts, which is the potential's less what the bare slabs gain in DFT. Band edges are those of the unstrained bulk crystals in HSE06, plus any spin–orbit shift from r²SCAN in VASP, lined up by the atoms' potentials in each slab's middle, and followed to the interface along any field there.", "check_against_measurements": {"summary": "The barriers were compared with published measurements on 249 pairs, whatever face was measured and with a pair's two barriers related by its measured gap, and were 0.45 eV off for electrons and 0.53 for holes (root mean square), with the largest misses on wide gaps. Their differences between two substrates under one metal beat predicting none, though for electrons only narrowly without the gaps of over 5 eV, but those between two metals on one substrate didn't: they were 0.44 eV off against 0.38, though 70% of those measured at 0.2 eV or more had the right sign. The works were compared with those of 62 pairs, mostly from liquid drops on ceramics or glass and then raised by 28% (the median by which the solid metals' calculated surface energies exceed their liquids' measured surface tensions), and were 0.76 J/m² too high on average, most of all on nitrides, SiC and diamond, and their differences were worse than predicting none (1.04 against 0.54 J/m²). The dipole is unchecked. Where two metals' barriers were calculated to differ by 0.65 eV or more, the measured difference was typically a third of that, so a ranking of metals is the calculation's, and may not hold in real contacts. The 25 electron barriers that were calculated at 0.6 eV or less, with 1.5 eV or more for holes, were 0.5 eV too low on average. About a fifth of the library was added after this comparison: most of its magnets, ordered alloys and semimetals, every crystal of over 24 atoms, and those with Pr, Nd or a noble gas. Eleven electron barriers with those metals, seven of them Cr's, were then 0.77 eV off, or 0.43 without Cr on BN, which was 2.2 eV too low. Three more were stopped unfinished.", "properties": {"electron barrier": {"bar": "missed, with an error in a change of substrate of 0.63 eV, against a bar of 0.40 and 1.31 for predicting no change", "least_change_taken_as_resolved": "0.65 eV"}, "hole barrier": {"bar": "missed, with an error in a change of substrate of 0.80 eV, against a bar of 0.40 and 1.71 for predicting no change", "least_change_taken_as_resolved": "0.8 eV"}}, "failed": {"a barrier's change between two metals on one substrate": "an error of 0.44 eV, against a bar of 0.40 and 0.38 for predicting no change", "work of separation": "an error in a change of 1.04 J/m², against a bar of 0.45 and 0.54 for predicting no change"}}, "known_limit": "Against measurements of liquid metals on crystals with a gap, this method's works of separation did worse than predicting no change. They are those of ideal, clean faces, and can be many times the measured ones, above all on diamond, SiC and nitrides. Our DFT code often warns that a k-mesh, which is shifted off Γ, lacks the crystal's symmetry. For 107 bulk crystals with that warning, the HSE06 gaps were within 0.1 eV of VASP's. Its effect on the slabs is untested.", "warnings": ["Nothing tests whether the two crystals would react, or whether this interface could be grown. Other faces, endings or oxygen contents can give very different values."], "caution": "Some of these results are doubtful; see the notes after them.", "substrate": {"formula": "SiC", "space_group": "F-43m", "lattice_lengths_A": [4.35, 4.35, 4.35], "face": "(110)", "cells_in_the_ending": 1, "outer_planes_before_relaxing": "SiC, SiC at 1.5 Å", "hse06_gap_eV": 2.22, "r2scan_rvv10_gap_without_spin_orbit_coupling_eV": 1.68, "spin_orbit_coupling_included": false, "bare_ionisation_energy_eV": 6.72, "bare_electron_affinity_eV": 4.49}, "film": {"formula": "HfTe2", "space_group": "P-3m1", "lattice_lengths_A": [3.964, 3.964, 6.768], "face": "(0001)", "cells_in_the_ending": 1, "outer_planes_before_relaxing": "Te, Hf at 1.7 Å", "note": "The lattice lengths are the unstrained crystal's, and the bare levels the strained film's.", "bare_work_function_eV": 4.83}, "fit": "8 cells of HfTe₂(0001) on 8 of SiC(110), with [1-540] along [3-3-2], in 107.1 Å² and 240 atoms; the film is strained by +1.9% and −3.5% in the plane and +0.9% along its normal", "values": {"electron_barrier_eV": 0.63, "hole_barrier_eV": 1.59, "work_of_separation_J_per_m2": 0.34, "shortest_distance_across_A": 3.21, "interface_dipole_eV": -0.29}, "standard_errors": {}, "definitions": {"electron_barrier_eV": "The substrate's conduction edge less the Fermi level.", "hole_barrier_eV": "The Fermi level less the substrate's valence edge.", "work_of_separation_J_per_m2": "The energy to part the interface into two relaxed slabs, with the film still strained.", "shortest_distance_across_A": "The shortest distance between an atom of the substrate and one of the film.", "interface_dipole_eV": "How far joining raises the film's levels against the substrate's, from where a common vacuum level puts them."}, "search": ["the learned potential PET-MAD, with D3's dispersion, relaxed 32 placings, and has a work of separation of 0.36 J/m² for this one", "SiC ends, before relaxing and in one cell of its face, in SiC, SiC at 1.5 Å", "HfTe₂ ends, before relaxing and in one cell of its face, in Te, Hf at 1.7 Å"], "other_endings": [], "bonding": "shortest distance across 3.21 Å (Te–C, the film's atom first); contacts within 1.17 times their covalent radii and 0.7 Å of both atoms' shortest: none", "structure": {"cell_A": [[-9.228, -4.35, 0.0], [6.152, -8.701, 0.0], [0.0, 0.0, 44.8]], "symbols": "Si C Si C Si C Si C Si C Si C Si C Si C Si C Si C Si C Si C Si C Si C Si C Si C Si C Si C Si C Si C Si C Si C Si C Si C Si C Si C Si C Si C Si C Si C Si C Si C Si C Si C Si C Si C Si C Si C Si C Si C Si C Si C Si C Si C Si C Si C Si C Si C Si C Si C Si C Si C Si C Si C Si C Si C Si C Si C Si C Si C Si C Si C Si C Si C Si C Si C Si C Si C Si C Si C Si C Si C Si C Si C Si C Si C Si C Si C Si C Si C Si C Si C Si C Si C Si C Si C Si C Si C Si C Si C Si C Si C Si C Si C Si C Si C Te Hf Te Te Hf Te Te Hf Te Te Hf Te Te Hf Te Te Hf Te Te Hf Te Te Hf Te Te Hf Te Te Hf Te Te Hf Te Te Hf Te Te Hf Te Te Hf Te Te Hf Te Te Hf Te", "substrate_atoms": 192, "positions_from_the_learned_potential_A": [[-4.62, -2.4, 7.51], [-6.15, -3.22, 7.27], [-6.15, -4.35, 8.74], [1.54, -9.76, 8.78], [-4.62, -2.18, 10.35], [-6.15, -3.27, 10.32], [-6.15, -4.35, 11.87], [1.54, -9.78, 11.87], [-4.61, -2.18, 13.4], [-6.15, -3.26, 13.4], [-6.15, -4.35, 14.94], [1.54, -9.79, 14.94], [-4.61, -2.18, 16.48], [-6.15, -3.26, 16.48], [-6.15, -4.35, 18.02], [1.54, -9.79, 18.02], [1.54, -10.88, 19.55], [-6.15, -3.26, 19.55], [-6.15, -4.36, 21.07], [1.53, -9.79, 21.09], [1.53, -10.88, 22.67], [-6.16, -3.25, 22.65], [-6.16, -4.58, 23.93], [1.52, -9.76, 24.14], [-1.54, -6.75, 7.51], [-3.08, -7.57, 7.27], [-3.08, -8.7, 8.74], [-1.54, -5.41, 8.78], [-1.54, -6.53, 10.35], [-3.08, -7.62, 10.32], [-3.08, -8.7, 11.87], [-1.54, -5.43, 11.87], [-1.54, -6.53, 13.4], [-3.08, -7.61, 13.4], [-3.08, -8.7, 14.94], [-1.54, -5.44, 14.94], [-1.54, -6.53, 16.48], [-3.08, -7.61, 16.48], [-3.08, -8.7, 18.02], [-1.54, -5.44, 18.02], [-1.54, -6.52, 19.56], [-3.07, -7.61, 19.55], [-3.07, -8.7, 21.07], [-1.54, -5.43, 21.09], [-1.53, -6.5, 22.67], [-3.07, -7.57, 22.63], [-3.08, -8.92, 23.88], [-1.52, -5.37, 24.13], [-1.54, -2.4, 7.51], [-3.08, -3.22, 7.27], [-3.08, -4.35, 8.74], [-1.54, -1.06, 8.78], [-1.54, -2.18, 10.35], [-3.08, -3.27, 10.32], [-3.08, -4.35, 11.87], [-1.54, -1.08, 11.87], [-1.54, -2.18, 13.4], [-3.08, -3.26, 13.4], [-3.08, -4.35, 14.94], [-1.54, -1.09, 14.94], [-1.54, -2.18, 16.48], [-3.08, -3.26, 16.48], [-3.08, -4.35, 18.02], [-1.54, -1.09, 18.02], [-1.54, -2.17, 19.56], [-3.08, -3.26, 19.55], [-3.08, -4.35, 21.07], [-1.54, -1.1, 21.09], [-1.54, -2.17, 22.67], [-3.08, -3.24, 22.64], [-3.08, -4.56, 23.93], [-1.56, -1.07, 24.14], [1.53, -6.75, 7.51], [-0.0, -7.57, 7.27], [-0.0, -8.7, 8.74], [1.54, -5.41, 8.78], [1.54, -6.53, 10.35], [-0.0, -7.62, 10.32], [-0.0, -8.7, 11.87], [1.54, -5.43, 11.87], [1.54, -6.53, 13.4], [0.0, -7.61, 13.4], [0.0, -8.7, 14.94], [1.54, -5.44, 14.94], [1.54, -6.53, 16.48], [0.0, -7.61, 16.48], [0.0, -8.7, 18.02], [1.54, -5.44, 18.02], [1.54, -6.52, 19.56], [-0.0, -7.61, 19.55], [-0.0, -8.7, 21.07], [1.54, -5.44, 21.09], [1.54, -6.51, 22.67], [0.0, -7.58, 22.64], [0.0, -8.92, 23.9], [1.55, -5.4, 24.13], [1.53, -2.4, 7.51], [-0.0, -3.22, 7.27], [-0.0, -4.35, 8.74], [-7.69, -5.41, 8.78], [1.54, -2.18, 10.35], [-0.0, -3.27, 10.32], [-0.0, -4.35, 11.87], [-7.69, -5.43, 11.87], [-7.69, -6.53, 13.4], [0.0, -3.26, 13.4], [0.0, -4.35, 14.94], [-7.69, -5.44, 14.94], [1.54, -2.18, 16.48], [0.0, -3.26, 16.48], [0.0, -4.35, 18.02], [-7.69, -5.44, 18.02], [-7.69, -6.52, 19.56], [0.0, -3.26, 19.56], [0.0, -4.35, 21.09], [-7.69, -5.44, 21.1], [-7.7, -6.52, 22.68], [0.0, -3.24, 22.66], [0.02, -4.51, 24.03], [-7.7, -5.41, 24.16], [-1.54, -11.1, 7.51], [-3.08, -11.92, 7.27], [-3.08, -13.05, 8.74], [-1.54, -9.76, 8.78], [-1.54, -10.88, 10.35], [-3.08, -11.97, 10.32], [-3.08, -13.05, 11.87], [-1.54, -9.78, 11.87], [-1.54, -10.88, 13.4], [-3.08, -11.96, 13.4], [-9.23, -4.35, 14.94], [-1.54, -9.79, 14.94], [-1.54, -10.88, 16.48], [-3.08, -11.96, 16.48], [0.0, -0.0, 18.02], [-1.54, -9.79, 18.02], [-1.54, -10.88, 19.55], [-3.08, -11.96, 19.56], [-0.0, -0.01, 21.09], [-1.54, -9.8, 21.09], [-1.54, -10.89, 22.67], [-3.08, -11.96, 22.66], [-0.02, -0.2, 24.02], [-1.54, -9.74, 24.11], [4.61, -6.75, 7.51], [3.07, -7.57, 7.27], [3.08, -8.7, 8.74], [-4.62, -9.76, 8.78], [4.61, -6.53, 10.35], [3.07, -7.62, 10.32], [3.08, -8.7, 11.87], [-4.62, -9.78, 11.87], [-4.61, -10.88, 13.4], [3.08, -7.61, 13.4], [3.08, -8.7, 14.94], [-4.61, -9.79, 14.94], [-4.61, -10.88, 16.48], [3.08, -7.61, 16.48], [3.08, -8.7, 18.02], [-4.61, -9.79, 18.02], [-4.61, -10.88, 19.55], [3.08, -7.61, 19.55], [3.08, -8.71, 21.07], [-4.61, -9.79, 21.09], [4.62, -6.54, 22.66], [3.07, -7.59, 22.64], [3.06, -8.93, 23.92], [-4.61, -9.76, 24.11], [-4.62, -6.75, 7.51], [-6.15, -7.57, 7.27], [-6.15, -8.7, 8.74], [-4.62, -5.41, 8.78], [-4.62, -6.53, 10.35], [-6.15, -7.62, 10.32], [-6.15, -8.7, 11.87], [-4.62, -5.43, 11.87], [-4.61, -6.53, 13.4], [-6.15, -7.61, 13.4], [-6.15, -8.7, 14.94], [-4.61, -5.44, 14.94], [-4.61, -6.53, 16.48], [-6.15, -7.61, 16.48], [-6.15, -8.7, 18.02], [-4.61, -5.44, 18.02], [-4.61, -6.52, 19.55], [-6.15, -7.61, 19.55], [-6.15, -8.7, 21.07], [-4.61, -5.44, 21.09], [-4.61, -6.51, 22.67], [-6.15, -7.58, 22.64], [3.08, -4.57, 23.91], [-4.61, -5.41, 24.14], [-0.38, -8.02, 37.53], [-2.58, -8.54, 35.76], [-2.09, -6.34, 34.0], [-0.43, -7.92, 30.7], [-2.65, -8.45, 29.01], [-2.21, -6.29, 27.2], [-1.53, -4.21, 37.53], [-3.74, -4.74, 35.76], [-3.24, -2.53, 34.0], [-1.58, -4.11, 30.66], [-3.8, -4.66, 28.97], [-3.32, -2.49, 27.12], [3.47, -9.11, 37.53], [1.26, -9.63, 35.76], [1.76, -7.42, 34.0], [3.42, -9.03, 30.66], [1.21, -9.56, 28.94], [1.69, -7.36, 27.12], [2.31, -5.3, 37.53], [0.11, -5.83, 35.76], [0.6, -3.62, 34.0], [2.21, -5.22, 30.66], [0.02, -5.75, 28.88], [0.5, -3.54, 27.04], [-8.07, -5.85, 37.53], [-1.04, -2.02, 35.76], [5.6, -8.51, 34.0], [-8.19, -5.78, 30.68], [-1.13, -1.93, 28.85], [5.6, -8.38, 27.12], [-3.07, -10.74, 37.53], [3.95, -6.91, 35.76], [-4.78, -9.05, 34.0], [-3.2, -10.66, 30.73], [3.86, -6.82, 28.9], [-4.86, -8.94, 27.22], [-4.22, -6.93, 37.53], [-6.43, -7.46, 35.76], [-5.93, -5.25, 34.0], [-4.36, -6.84, 30.72], [-6.53, -7.35, 28.92], [-6.02, -5.13, 27.23], [-5.38, -3.13, 37.53], [-7.58, -3.65, 35.76], [-0.94, -10.14, 34.0], [-5.43, -3.03, 30.74], [-1.48, -12.24, 29.01], [-1.01, -10.06, 27.26]], "relaxed_positions_A": [[-4.62, -2.4, 7.51], [-6.15, -3.22, 7.27], [-6.15, -4.35, 8.74], [1.54, -9.76, 8.78], [-4.62, -2.18, 10.35], [-6.15, -3.27, 10.32], [-6.15, -4.35, 11.87], [1.54, -9.78, 11.87], [-4.61, -2.18, 13.4], [-6.15, -3.26, 13.4], [-6.15, -4.35, 14.94], [1.54, -9.79, 14.94], [-4.61, -2.18, 16.48], [-6.15, -3.26, 16.48], [-6.15, -4.35, 18.02], [1.54, -9.79, 18.02], [1.54, -10.87, 19.56], [-6.15, -3.26, 19.56], [-6.15, -4.36, 21.08], [1.54, -9.8, 21.1], [1.53, -10.88, 22.68], [-6.16, -3.25, 22.66], [-6.15, -4.56, 23.96], [1.52, -9.76, 24.15], [-1.54, -6.75, 7.51], [-3.08, -7.57, 7.27], [-3.08, -8.7, 8.74], [-1.54, -5.41, 8.78], [-1.54, -6.53, 10.35], [-3.08, -7.62, 10.32], [-3.08, -8.7, 11.87], [-1.54, -5.43, 11.87], [-1.54, -6.53, 13.4], [-3.08, -7.61, 13.4], [-3.08, -8.7, 14.94], [-1.54, -5.44, 14.94], [-1.54, -6.53, 16.48], [-3.08, -7.61, 16.48], [-3.08, -8.7, 18.02], [-1.54, -5.44, 18.02], [-1.54, -6.52, 19.56], [-3.08, -7.61, 19.56], [-3.07, -8.71, 21.08], [-1.54, -5.44, 21.1], [-1.53, -6.5, 22.69], [-3.07, -7.57, 22.64], [-3.08, -8.9, 23.91], [-1.53, -5.38, 24.16], [-1.54, -2.4, 7.51], [-3.08, -3.22, 7.27], [-3.08, -4.35, 8.74], [-1.54, -1.06, 8.78], [-1.54, -2.18, 10.35], [-3.08, -3.27, 10.32], [-3.08, -4.35, 11.87], [-1.54, -1.08, 11.87], [-1.54, -2.18, 13.4], [-3.08, -3.26, 13.4], [-3.08, -4.35, 14.94], [-1.54, -1.09, 14.94], [-1.54, -2.18, 16.48], [-3.08, -3.26, 16.48], [-3.08, -4.35, 18.02], [-1.54, -1.09, 18.02], [-1.54, -2.17, 19.56], [-3.08, -3.26, 19.56], [-3.08, -4.36, 21.08], [-1.54, -1.1, 21.1], [-1.54, -2.17, 22.69], [-3.08, -3.24, 22.65], [-3.08, -4.53, 23.95], [-1.56, -1.07, 24.15], [1.53, -6.75, 7.51], [-0.0, -7.57, 7.27], [-0.0, -8.7, 8.74], [1.54, -5.41, 8.78], [1.54, -6.53, 10.35], [-0.0, -7.62, 10.32], [-0.0, -8.7, 11.87], [1.54, -5.43, 11.87], [1.54, -6.53, 13.4], [0.0, -7.61, 13.4], [0.0, -8.7, 14.94], [1.54, -5.44, 14.94], [1.54, -6.53, 16.48], [0.0, -7.61, 16.48], [0.0, -8.7, 18.02], [1.54, -5.44, 18.02], [1.54, -6.52, 19.56], [-0.0, -7.61, 19.56], [-0.0, -8.71, 21.08], [1.54, -5.44, 21.1], [1.54, -6.51, 22.68], [0.0, -7.57, 22.65], [0.0, -8.89, 23.92], [1.55, -5.4, 24.15], [1.53, -2.4, 7.51], [-0.0, -3.22, 7.27], [-0.0, -4.35, 8.74], [-7.69, -5.41, 8.78], [1.54, -2.18, 10.35], [-0.0, -3.27, 10.32], [-0.0, -4.35, 11.87], [-7.69, -5.43, 11.87], [-7.69, -6.53, 13.4], [0.0, -3.26, 13.4], [0.0, -4.35, 14.94], [-7.69, -5.44, 14.94], [1.54, -2.18, 16.48], [0.0, -3.26, 16.48], [0.0, -4.35, 18.02], [-7.69, -5.44, 18.02], [-7.69, -6.52, 19.56], [0.0, -3.26, 19.56], [0.0, -4.35, 21.1], [-7.69, -5.45, 21.1], [-7.7, -6.52, 22.69], [0.0, -3.23, 22.67], [0.02, -4.5, 24.03], [-7.7, -5.41, 24.17], [-1.54, -11.1, 7.51], [-3.08, -11.92, 7.27], [-3.08, -13.05, 8.74], [-1.54, -9.76, 8.78], [-1.54, -10.88, 10.35], [-3.08, -11.97, 10.32], [-3.08, -13.05, 11.87], [-1.54, -9.78, 11.87], [-1.54, -10.88, 13.4], [-3.08, -11.96, 13.4], [-9.23, -4.35, 14.94], [-1.54, -9.79, 14.94], [-1.54, -10.88, 16.48], [-3.08, -11.96, 16.48], [0.0, 0.0, 18.02], [-1.54, -9.79, 18.02], [-1.54, -10.87, 19.56], [-3.08, -11.96, 19.56], [-0.0, -0.01, 21.1], [-1.54, -9.8, 21.1], [-1.54, -10.88, 22.68], [-3.08, -11.95, 22.67], [-0.02, -0.19, 24.02], [-1.54, -9.74, 24.14], [4.61, -6.75, 7.51], [3.07, -7.57, 7.27], [3.08, -8.7, 8.74], [-4.62, -9.76, 8.78], [4.61, -6.53, 10.35], [3.07, -7.62, 10.32], [3.08, -8.7, 11.87], [-4.62, -9.78, 11.87], [-4.61, -10.88, 13.4], [3.08, -7.61, 13.4], [3.08, -8.7, 14.94], [-4.61, -9.79, 14.94], [-4.61, -10.88, 16.48], [3.08, -7.61, 16.48], [3.08, -8.7, 18.02], [-4.61, -9.79, 18.02], [-4.61, -10.87, 19.56], [3.07, -7.61, 19.56], [3.08, -8.71, 21.08], [-4.61, -9.8, 21.09], [4.62, -6.54, 22.67], [3.07, -7.59, 22.64], [3.07, -8.9, 23.94], [-4.61, -9.77, 24.13], [-4.62, -6.75, 7.51], [-6.15, -7.57, 7.27], [-6.15, -8.7, 8.74], [-4.62, -5.41, 8.78], [-4.62, -6.53, 10.35], [-6.15, -7.62, 10.32], [-6.15, -8.7, 11.87], [-4.62, -5.43, 11.87], [-4.61, -6.53, 13.4], [-6.15, -7.61, 13.4], [-6.15, -8.7, 14.94], [-4.61, -5.44, 14.94], [-4.61, -6.53, 16.48], [-6.15, -7.61, 16.48], [-6.15, -8.7, 18.02], [-4.61, -5.44, 18.02], [-4.62, -6.52, 19.56], [-6.15, -7.61, 19.56], [-6.15, -8.7, 21.08], [-4.61, -5.44, 21.1], [-4.61, -6.52, 22.68], [-6.15, -7.58, 22.65], [3.09, -4.55, 23.93], [-4.6, -5.41, 24.16], [-0.39, -8.02, 37.51], [-2.59, -8.54, 35.75], [-2.1, -6.34, 33.99], [-0.43, -7.93, 30.72], [-2.65, -8.45, 29.02], [-2.19, -6.29, 27.21], [-1.55, -4.21, 37.51], [-3.75, -4.74, 35.75], [-3.26, -2.53, 33.99], [-1.58, -4.12, 30.68], [-3.8, -4.66, 28.98], [-3.33, -2.48, 27.15], [3.45, -9.11, 37.51], [1.25, -9.63, 35.75], [1.74, -7.42, 33.99], [3.42, -9.03, 30.67], [1.2, -9.56, 28.95], [1.69, -7.35, 27.15], [2.3, -5.3, 37.51], [0.1, -5.83, 35.75], [0.59, -3.62, 33.99], [2.2, -5.22, 30.68], [0.01, -5.76, 28.9], [0.5, -3.53, 27.09], [-8.08, -5.85, 37.51], [-1.06, -2.02, 35.75], [5.59, -8.51, 33.99], [-8.19, -5.78, 30.7], [-1.13, -1.93, 28.88], [5.59, -8.38, 27.17], [-3.08, -10.74, 37.51], [3.94, -6.91, 35.75], [-4.79, -9.05, 33.99], [-3.19, -10.66, 30.75], [3.86, -6.8, 28.93], [-4.86, -8.94, 27.25], [-4.24, -6.93, 37.51], [-6.44, -7.46, 35.75], [-5.95, -5.25, 33.99], [-4.34, -6.84, 30.74], [-6.52, -7.34, 28.95], [-6.02, -5.13, 27.25], [-5.39, -3.13, 37.51], [-7.59, -3.65, 35.75], [-0.95, -10.14, 33.99], [-5.42, -3.04, 30.76], [-1.49, -12.23, 29.03], [-1.02, -10.07, 27.28]], "largest_force_eV_per_A": 0.01}, "notes_on_the_results": {"warnings": ["Alone, the slab of SiC has states deep in its gap, as a face that isn't fully reconstructed does. Its bare levels, the dipole and the work may therefore be far from a real surface's."]}, "run_times": ["structure search with the learned potential PET-MAD and D3 (240 atoms): 899 s on 16 vCPUs (AMD EPYC).", "r²SCAN+rVV10 potentials and edges of a bulk crystal in our DFT code (2 atoms): 6 s on 16 vCPUs (Intel Xeon).", "HSE06 band edges of a bulk crystal in our DFT code (2 atoms): 8 s on 16 vCPUs (Intel Xeon).", "r²SCAN+rVV10 relaxation of a slab in our DFT code, 3 runs (48 to 240 atoms): 47 to 648 s each on 16 vCPUs (AMD EPYC, Intel Xeon).", "r²SCAN+rVV10 single point of a slab in our DFT code (240 atoms): 291 s on 60 vCPUs (AMD EPYC).", "r²SCAN+rVV10 single point of a slab in our DFT code, 2 runs (48 to 192 atoms): 188 to 230 s each on 16 vCPUs (Intel Xeon)."]}